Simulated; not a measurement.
{"formula": "LuAg5F8", "space_group": "I-4", "property": "band gap", "method": {"name": "HSE06, without phonons or spin–orbit coupling, but for the values that name the coupling", "program": "dft", "known_error": "In our tests on 80 compounds of Cu or Ag, HSE06 missed the measured gap by 0.35 eV on average, and was usually too narrow."}, "notes": ["Coordinates of k are in the reciprocal axes of the conventional cell."], "values": {"band_gap_eV": 2.48, "gap_type": "indirect", "valence_top_at": "zone-boundary point k = (0.5, 0.5, 0)", "conduction_bottom_at": "Γ", "least_direct_gap_eV": 2.63, "least_direct_gap_at": "Γ", "band_gap_with_spin_orbit_eV": 2.45}, "structure": {"cell": {"a": 7.179, "c": 7.266}, "sites": [["Ag", "2a", 0, 0, 0], ["Ag", "8g", 0.0917, 0.2511, 0.6674], ["Lu", "2c", 0, 0.5, 0.25], ["F", "8g", 0.0496, 0.3256, 0.9953], ["F", "8g", 0.0705, 0.2132, 0.3347]], "relaxed_in": "r²SCAN", "starting_structure": "a guess, made by putting other elements into another crystal's structure, and relaxing or resizing it with learned potentials"}, "ground_state": {"method": "r²SCAN", "program": "dft", "energy_above_hull_meV_per_atom": 11, "band_gap_eV": 1.1, "magnetic_order": "none"}, "notes_on_the_results": {"notes": ["The gap with spin–orbit coupling is HSE06's, less the 0.03 eV that the coupling takes from the gap in r²SCAN on this structure."]}, "run_times": {"this_property": ["HSE06 single point with band energies (14 atoms, 108 k-points, bands at 2 k-points): 90 s on 16 vCPUs (Intel Xeon).", "r²SCAN+SOC single point with band energies (14 atoms, 4×4×4 k-mesh, with a search for the band edges over many further k-points): 37 s on 16 vCPUs (Intel Xeon).", "Together these used 34 vCPU-minutes.", "Of these, the runs added for a study of the band edges with spin–orbit coupling (methods run: r²SCAN+SOC) used 9.9 vCPU-minutes.", "A calculation may also rest on runs that weren't added for it."]}}